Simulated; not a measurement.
{"formula": "Ca6NiN5", "space_group": "P6_3/mcm", "property": "effective masses", "method": {"name": "r²SCAN without spin–orbit coupling or phonons, as the bare bands' conductivity masses, averaged over each edge's carriers at 300 K", "program": "The DFT code and BoltzTraP2 26.3.1", "known_error": "We have no test on magnets or on bands as narrow as its electrons' and holes', whose masses depend strongly on the functional, and whose real carriers often hop as small polarons."}, "notes": ["A carrier's mass is the harmonic mean over directions.", "The distance to the next band is the least at one k-point, among the states within 0.1 eV of the edge.", "The masses are averaged over magnetic domains.", "The moments are held in their order, which a real crystal may have lost at 300 K. Another order, even of nearly the same energy, can halve or double a heavy mass.", "The remaining notes are on the crystal's structure and ground state.", "r²SCAN can choose the wrong magnetic order, or give one to a crystal that really has none."], "caution": "Some of these results are doubtful; see the notes after them.", "structure": {"cell": {"a": 6.166, "c": 12.215}, "sites": [["Ca", "12k", 0.3944, 0, 0.1208], ["Ni", "2a", 0, 0, 0.25], ["N", "4d", "1/3", "2/3", 0], ["N", "6g", 0.7101, 0, 0.25]], "relaxed_in": "r²SCAN", "starting_structure": "a guess, made by putting other elements into another crystal's structure, and relaxing or resizing it with learned potentials"}, "values": {"electron_mass_mₑ": 4.0, "electron_masses_by_direction_mₑ": {"in the ab plane": 3.1, "along c": 10}, "electron_density_of_states_mass_mₑ": 5.6, "effective_density_of_conduction_states_at_300_K_per_cm3": 3.3e+20, "distance_to_the_next_conduction_band_of_its_spin_eV": 0.0, "hole_mass_mₑ": 4.9, "hole_masses_by_direction_mₑ": {"in the ab plane": 4.5, "along c": 5.7}, "hole_density_of_states_mass_mₑ": 4.0, "effective_density_of_valence_states_at_300_K_per_cm3": 2e+20, "distance_to_the_next_valence_band_of_its_spin_eV": 0.0}, "ground_state": {"method": "r²SCAN", "program": "dft", "energy_above_hull_meV_per_atom": 49, "magnetic_order": "antiferromagnetic"}, "notes_on_the_results": {"notes": ["The gap of these bands, 0.33 eV, is well under HSE06's, 1.41, but HSE06 can overstate the gaps of such compounds, so either may be the nearer.", "The real crystal may be a metal, without these band edges.", "The magnetic cell is twice as large as the crystal's primitive cell. That folds the bands, so the next band can be the same one, brought from another wavevector.", "The remaining notes are on the crystal's structure and ground state.", "In its magnetic order, a distortion strains the crystal by up to 0.7% and shifts atoms by up to 0.07 Å, which is averaged out in the structure that is given.", "Without a U, the gap in r²SCAN of a compound with moments on an open d shell can be several times too narrow."]}, "run_times": {"this_property": ["r²SCAN single point with band energies, 9 runs (48 atoms, 72 k-points, spin-polarised): from 40 s (bands at 1 k-point) to 4.0 min (bands at 160 k-points) on 16 vCPUs (AMD EPYC), summing to 24 min.", "BoltzTraP2, band interpolation and Boltzmann transport (48 atoms, 30 bands, 238 irreducible k-points): 10 s on 4 vCPUs (AMD EPYC).", "Together these used 6.3 vCPU-hours."]}}